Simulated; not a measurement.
{"formula": "ScNb3(PO4)6", "space_group": "R3", "property": "infrared spectrum", "method": {"name": "r²SCAN, from the harmonic vibrations at Γ and the Born charges", "program": "dft", "known_error": "In our tests of r²SCAN on 200 measured infrared and Raman lines of 41 crystals, half of the frequencies were within 1.6% and nine in ten within 7%, soft ones worst, but no intensity was compared with a measurement."}, "notes": ["By symmetry, the optical modes are 33A + 33E, seen in both Raman and infrared spectra.", "Only a few kinds of bond are examined in naming a mode's motion, so it may also stretch others.", "The lines are at their harmonic, transverse frequencies. Stability away from Γ wasn't calculated. Intensities are areas, averaged over directions and for a mole of the formula as it's written. A relative one has the largest as 100. Brackets give the direction of the field that is absorbed. Only the main shares of the kinetic energy are given.", "The remaining notes are on the crystal's structure and ground state.", "In a wide-gap oxide of Ti, V, Nb, Ta, Mo or W, the gap in r²SCAN is typically 0 to 15% below the measured edge of absorption, by our tests."], "caution": "Some of these results are doubtful; see the notes after them.", "values": {"infrared_active_lines": 66, "strongest_line_cm-1": 922, "its_intensity_km_per_mol": 9617, "total_intensity_km_per_mol": 54846, "highest_polar_longitudinal_frequency_cm-1": 1299, "lines": [{"frequency_cm-1": 56, "symmetry": "E (⊥ c)", "relative_intensity": 0, "raman_active": true, "kinetic_energy": "O 90%", "motion": "turns PO₄ groups"}, {"frequency_cm-1": 87, "symmetry": "A (∥ c)", "relative_intensity": 0, "raman_active": true, "kinetic_energy": "O 97%", "motion": "turns PO₄ groups"}, {"frequency_cm-1": 111, "symmetry": "E (⊥ c)", "relative_intensity": 0, "raman_active": true, "kinetic_energy": "O 86%", "motion": "turns PO₄ groups"}, {"frequency_cm-1": 123, "symmetry": "A (∥ c)", "relative_intensity": 0, "raman_active": true, "kinetic_energy": "O 70%, Nb 21%", "motion": "turns PO₄ groups"}, {"frequency_cm-1": 130, "symmetry": "E (⊥ c)", "relative_intensity": 0, "raman_active": true, "kinetic_energy": "O 79%"}, {"frequency_cm-1": 142, "symmetry": "A (∥ c)", "relative_intensity": 0, "raman_active": true, "kinetic_energy": "O 54%, P 23%, Nb 16%", "motion": "shifts PO₄ groups"}, {"frequency_cm-1": 143, "symmetry": "A (∥ c)", "relative_intensity": 0, "raman_active": true, "kinetic_energy": "O 44%, Nb 34%, P 20%"}, {"frequency_cm-1": 143, "symmetry": "E (⊥ c)", "relative_intensity": 0, "raman_active": true, "kinetic_energy": "O 54%, Nb 22%, P 18%"}, {"frequency_cm-1": 158, "symmetry": "E (⊥ c)", "relative_intensity": 0, "raman_active": true, "kinetic_energy": "O 49%, Nb 32%, P 18%"}, {"frequency_cm-1": 167, "symmetry": "A (∥ c)", "relative_intensity": 0, "raman_active": true, "kinetic_energy": "O 59%, P 26%", "motion": "shifts PO₄ groups"}, {"frequency_cm-1": 175, "symmetry": "A (∥ c)", "relative_intensity": 0, "raman_active": true, "kinetic_energy": "O 92%", "motion": "turns PO₄ groups"}, {"frequency_cm-1": 181, "symmetry": "A (∥ c)", "relative_intensity": 0, "raman_active": true, "kinetic_energy": "O 82%", "motion": "turns PO₄ groups"}, {"frequency_cm-1": 181, "symmetry": "E (⊥ c)", "relative_intensity": 1, "raman_active": true, "kinetic_energy": "O 45%, P 23%, Nb 19%"}, {"frequency_cm-1": 205, "symmetry": "E (⊥ c)", "relative_intensity": 2, "raman_active": true, "kinetic_energy": "O 84%", "motion": "turns PO₄ groups"}, {"frequency_cm-1": 216, "symmetry": "A (∥ c)", "relative_intensity": 0, "raman_active": true, "kinetic_energy": "O 81%"}, {"frequency_cm-1": 219, "symmetry": "E (⊥ c)", "relative_intensity": 3, "raman_active": true, "kinetic_energy": "O 78%", "motion": "turns PO₄ groups"}, {"frequency_cm-1": 249, "symmetry": "E (⊥ c)", "relative_intensity": 0, "raman_active": true, "kinetic_energy": "O 66%, Nb 26%"}, {"frequency_cm-1": 252, "symmetry": "A (∥ c)", "relative_intensity": 2, "raman_active": true, "kinetic_energy": "O 61%, Nb 31%"}, {"frequency_cm-1": 272, "symmetry": "A (∥ c)", "relative_intensity": 0, "raman_active": true, "kinetic_energy": "O 65%, Nb 17%"}, {"frequency_cm-1": 275, "symmetry": "E (⊥ c)", "relative_intensity": 3, "raman_active": true, "kinetic_energy": "O 83%", "motion": "turns PO₄ groups"}, {"frequency_cm-1": 282, "symmetry": "A (∥ c)", "relative_intensity": 20, "raman_active": true, "kinetic_energy": "O 65%, Nb 29%"}, {"frequency_cm-1": 284, "symmetry": "E (⊥ c)", "relative_intensity": 0, "raman_active": true, "kinetic_energy": "O 80%", "motion": "shifts PO₄ groups"}, {"frequency_cm-1": 305, "symmetry": "E (⊥ c)", "relative_intensity": 15, "raman_active": true, "kinetic_energy": "O 74%, Nb 16%"}, {"frequency_cm-1": 312, "symmetry": "A (∥ c)", "relative_intensity": 1, "raman_active": true, "kinetic_energy": "O 74%"}, {"frequency_cm-1": 314, "symmetry": "E (⊥ c)", "relative_intensity": 7, "raman_active": true, "kinetic_energy": "O 51%, Sc 24%, Nb 21%"}, {"frequency_cm-1": 316, "symmetry": "A (∥ c)", "relative_intensity": 2, "raman_active": true, "kinetic_energy": "O 61%, Nb 17%"}, {"frequency_cm-1": 321, "symmetry": "E (⊥ c)", "relative_intensity": 79, "raman_active": true, "kinetic_energy": "O 69%, Nb 23%"}, {"frequency_cm-1": 327, "symmetry": "A (∥ c)", "relative_intensity": 25, "raman_active": true, "kinetic_energy": "O 76%"}, {"frequency_cm-1": 356, "symmetry": "E (⊥ c)", "relative_intensity": 0, "raman_active": true, "kinetic_energy": "O 75%"}, {"frequency_cm-1": 369, "symmetry": "A (∥ c)", "relative_intensity": 0, "raman_active": true, "kinetic_energy": "O 84%, P 15%", "motion": "shifts PO₄ groups"}, {"frequency_cm-1": 375, "symmetry": "E (⊥ c)", "relative_intensity": 3, "raman_active": true, "kinetic_energy": "O 96%", "motion": "bends PO₄ groups"}, {"frequency_cm-1": 407, "symmetry": "E (⊥ c)", "relative_intensity": 0, "raman_active": true, "kinetic_energy": "O 95%", "motion": "bends PO₄ groups"}, {"frequency_cm-1": 414, "symmetry": "A (∥ c)", "relative_intensity": 0, "raman_active": true, "kinetic_energy": "O 96%", "motion": "bends PO₄ groups"}, {"frequency_cm-1": 417, "symmetry": "E (⊥ c)", "relative_intensity": 0, "raman_active": true, "kinetic_energy": "O 91%", "motion": "bends PO₄ groups"}, {"frequency_cm-1": 431, "symmetry": "A (∥ c)", "relative_intensity": 0, "raman_active": true, "kinetic_energy": "O 97%", "motion": "bends PO₄ groups"}, {"frequency_cm-1": 437, "symmetry": "E (⊥ c)", "relative_intensity": 0, "raman_active": true, "kinetic_energy": "O 94%", "motion": "bends PO₄ groups"}, {"frequency_cm-1": 446, "symmetry": "A (∥ c)", "relative_intensity": 0, "raman_active": true, "kinetic_energy": "O 90%", "motion": "bends PO₄ groups"}, {"frequency_cm-1": 453, "symmetry": "A (∥ c)", "relative_intensity": 0, "raman_active": true, "kinetic_energy": "O 81%", "motion": "bends PO₄ groups"}, {"frequency_cm-1": 544, "symmetry": "E (⊥ c)", "relative_intensity": 0, "raman_active": true, "kinetic_energy": "O 56%, P 42%", "motion": "bends PO₄ groups"}, {"frequency_cm-1": 557, "symmetry": "A (∥ c)", "relative_intensity": 0, "raman_active": true, "kinetic_energy": "O 56%, P 38%", "motion": "bends PO₄ groups"}, {"frequency_cm-1": 561, "symmetry": "E (⊥ c)", "relative_intensity": 0, "raman_active": true, "kinetic_energy": "P 49%, O 49%", "motion": "bends PO₄ groups"}, {"frequency_cm-1": 561, "symmetry": "A (∥ c)", "relative_intensity": 0, "raman_active": true, "kinetic_energy": "O 53%, P 42%", "motion": "bends PO₄ groups"}, {"frequency_cm-1": 579, "symmetry": "E (⊥ c)", "relative_intensity": 2, "raman_active": true, "kinetic_energy": "O 56%, P 36%", "motion": "bends PO₄ groups"}, {"frequency_cm-1": 586, "symmetry": "A (∥ c)", "relative_intensity": 0, "raman_active": true, "kinetic_energy": "O 55%, P 45%", "motion": "bends PO₄ groups"}, {"frequency_cm-1": 598, "symmetry": "E (⊥ c)", "relative_intensity": 0, "raman_active": true, "kinetic_energy": "O 55%, P 34%", "motion": "bends PO₄ groups"}, {"frequency_cm-1": 604, "symmetry": "A (∥ c)", "relative_intensity": 0, "raman_active": true, "kinetic_energy": "O 55%, P 33%", "motion": "bends PO₄ groups"}, {"frequency_cm-1": 625, "symmetry": "A (∥ c)", "relative_intensity": 6, "raman_active": true, "kinetic_energy": "O 56%, P 43%", "motion": "bends PO₄ groups"}, {"frequency_cm-1": 630, "symmetry": "E (⊥ c)", "relative_intensity": 0, "raman_active": true, "kinetic_energy": "O 57%, P 38%", "motion": "bends PO₄ groups"}, {"frequency_cm-1": 655, "symmetry": "E (⊥ c)", "relative_intensity": 0, "raman_active": true, "kinetic_energy": "O 60%, P 31%", "motion": "bends PO₄ groups"}, {"frequency_cm-1": 663, "symmetry": "A (∥ c)", "relative_intensity": 0, "raman_active": true, "kinetic_energy": "O 62%, P 29%", "motion": "bends PO₄ groups"}, {"frequency_cm-1": 899, "symmetry": "E (⊥ c)", "relative_intensity": 95, "raman_active": true, "kinetic_energy": "O 66%, P 33%", "motion": "stretches P–O antisymmetrically"}, {"frequency_cm-1": 921, "symmetry": "A (∥ c)", "relative_intensity": 84, "raman_active": true, "kinetic_energy": "O 64%, P 35%", "motion": "stretches P–O antisymmetrically"}, {"frequency_cm-1": 922, "symmetry": "E (⊥ c)", "relative_intensity": 100, "raman_active": true, "kinetic_energy": "O 67%, P 33%", "motion": "stretches P–O antisymmetrically"}, {"frequency_cm-1": 936, "symmetry": "A (∥ c)", "relative_intensity": 0, "raman_active": true, "kinetic_energy": "O 63%, P 36%", "motion": "stretches P–O antisymmetrically"}, {"frequency_cm-1": 940, "symmetry": "E (⊥ c)", "relative_intensity": 23, "raman_active": true, "kinetic_energy": "O 68%, P 31%", "motion": "stretches P–O antisymmetrically"}, {"frequency_cm-1": 957, "symmetry": "E (⊥ c)", "relative_intensity": 0, "raman_active": true, "kinetic_energy": "O 68%, P 32%", "motion": "stretches P–O antisymmetrically"}, {"frequency_cm-1": 1047, "symmetry": "E (⊥ c)", "relative_intensity": 1, "raman_active": true, "kinetic_energy": "O 92%", "motion": "stretches P–O"}, {"frequency_cm-1": 1056, "symmetry": "A (∥ c)", "relative_intensity": 10, "raman_active": true, "kinetic_energy": "O 91%", "motion": "stretches P–O"}, {"frequency_cm-1": 1069, "symmetry": "E (⊥ c)", "relative_intensity": 9, "raman_active": true, "kinetic_energy": "O 92%", "motion": "stretches P–O"}, {"frequency_cm-1": 1107, "symmetry": "A (∥ c)", "relative_intensity": 0, "raman_active": true, "kinetic_energy": "O 99%", "motion": "stretches P–O symmetrically"}, {"frequency_cm-1": 1165, "symmetry": "E (⊥ c)", "relative_intensity": 16, "raman_active": true, "kinetic_energy": "O 66%, P 34%", "motion": "stretches P–O antisymmetrically"}, {"frequency_cm-1": 1172, "symmetry": "A (∥ c)", "relative_intensity": 17, "raman_active": true, "kinetic_energy": "O 65%, P 35%", "motion": "stretches P–O antisymmetrically"}, {"frequency_cm-1": 1174, "symmetry": "E (⊥ c)", "relative_intensity": 28, "raman_active": true, "kinetic_energy": "O 65%, P 35%", "motion": "stretches P–O antisymmetrically"}, {"frequency_cm-1": 1196, "symmetry": "A (∥ c)", "relative_intensity": 0, "raman_active": true, "kinetic_energy": "O 71%, P 29%", "motion": "stretches P–O antisymmetrically"}, {"frequency_cm-1": 1206, "symmetry": "A (∥ c)", "relative_intensity": 5, "raman_active": true, "kinetic_energy": "O 74%, P 26%", "motion": "stretches P–O antisymmetrically"}, {"frequency_cm-1": 1294, "symmetry": "A (∥ c)", "relative_intensity": 1, "raman_active": true, "kinetic_energy": "O 64%, P 36%", "motion": "stretches P–O antisymmetrically"}]}, "structure": {"cell": {"a": 8.711, "c": 22.329}, "sites": [["Sc", "3a", 0, 0, 0.001], ["Nb", "3a", 0, 0, 0.2197], ["Nb", "3a", 0, 0, 0.5017], ["Nb", "3a", 0, 0, 0.7189], ["P", "9b", 0.0516, 0.3858, 0.7764], ["P", "9b", 0.0561, 0.6724, 0.2777], ["O", "9b", 0.0254, 0.8317, 0.2695], ["O", "9b", 0.0503, 0.2128, 0.0566], ["O", "9b", 0.0478, 0.2071, 0.7667], ["O", "9b", 0.1462, 0.4761, 0.1217], ["O", "9b", 0.1539, 0.668, 0.2211], ["O", "9b", 0.161, 0.4708, 0.8335], ["O", "9b", 0.1642, 0.7167, 0.6179], ["O", "9b", 0.1806, 0.7161, 0.3321]], "relaxed_in": "r²SCAN", "starting_structure": "a guess, made by putting other elements into another crystal's structure, and relaxing or resizing it with learned potentials"}, "ground_state": {"method": "r²SCAN", "program": "dft", "energy_above_hull_meV_per_atom": 0, "magnetic_order": "none"}, "notes_on_the_results": {"notes": ["The second strongest line, at 899 cm⁻¹, is 95% as strong as the strongest, so a small error could make them change places.", "The Born charges, as means over directions and each element's atoms, are 4.47 for Sc, 7.01 for Nb, 4.80 for P and −2.26 for O. A line's dipole needn't follow from the mean Born charges, since their principal values run from 3.26 to 6.01 for P and from −5.42 to −0.89 for O."]}, "run_times": {"this_property": ["r²SCAN DFPT Γ-point phonons, permittivity and Born charges with their ground state (34 atoms, 25 k-points, further k-points of its own for the field's response): 59 s on 16 vCPUs (AMD EPYC)."]}}